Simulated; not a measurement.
{"material": "amorphous Si₈₈Ta₁₂ oxide", "family": "silicate, aluminate and oxynitride glasses", "design": {"Al": 0, "Mg": 0, "Sr": 0, "La": 0, "Y": 0, "Sc": 0, "Ta": 12, "Ti": 0, "nitrogen": 0}, "nominal_atomic_percent": {"Si": 28.76, "Ta": 3.92, "O": 67.32}, "method": "One small cell of this glass, which a learned potential quenched from the melt. r²SCAN in the DFT code relaxed the atoms without spin, in a cell whose volume the potential had set, and HSE06 was run on the result. A gap lies between a cell's highest filled and lowest empty levels at Γ, so tail and defect states count. The formation energy is from the elements' crystals and O₂ and N₂ molecules, with no correction. The quench is many orders of magnitude faster than any real melt's, and the glass has no hydrogen or pores, so a deposited film may be denser or lighter. This composition may crystallise or unmix when it is really melted.", "check_against_measurements": "None of these values has been checked against measurements.", "atoms_in_the_cell": {"O": 53, "Si": 24, "Ta": 2}, "shows_crystalline_order": false, "formation_energy_ev_per_atom": -2.949, "r2scan_gap_ev": 4.92, "hse06_gap_ev": 6.114, "relaxation": {"converged": true, "steps": 7, "energy_change_ev": -0.118, "largest_force_left_ev_per_angstrom": 0.051}, "structure_from_the_learned_potential": {"cubic_cell_side_angstrom": 10.686, "positions_angstrom": {"O": [[5.728, 0.875, 5.003], [9.922, 3.365, 0.693], [7.299, 0.582, 9.612], [6.271, 5.354, 3.111], [1.332, 7.49, 2.691], [8.023, 7.428, 5.33], [1.031, 1.35, 0.881], [10.317, 7.632, 0.705], [2.648, 0.733, 8.229], [9.84, 1.458, 9.698], [1.118, 7.02, 6.693], [2.205, 5.403, 4.159], [8.771, 4.203, 2.937], [3.963, 6.756, 2.74], [5.916, 6.799, 1.011], [4.633, 0.168, 10.063], [1.303, 3.094, 9.722], [9.382, 1.739, 5.575], [4.962, 3.014, 6.58], [2.305, 9.307, 6.862], [2.583, 3.825, 7.512], [2.812, 7.817, 4.838], [10.219, 7.674, 8.738], [0.805, 3.297, 5.139], [2.979, 2.901, 3.831], [4.746, 5.046, 8.377], [9.287, 9.656, 10.117], [9.059, 0.032, 7.716], [6.528, 6.349, 7.076], [4.198, 0.772, 2.974], [7.652, 4.778, 5.254], [6.206, 1.177, 1.192], [8.148, 10.07, 5.434], [7.259, 1.67, 6.842], [6.258, 7.97, 3.392], [0.004, 3.08, 7.488], [6.374, 9.254, 0.35], [5.497, 7.482, 9.196], [7.98, 7.364, 10.132], [7.329, 10.38, 3.04], [0.176, 9.852, 2.015], [0.847, 0.838, 6.385], [3.195, 0.746, 5.487], [3.864, 7.165, 7.143], [9.388, 8.149, 3.127], [9.941, 1.708, 2.721], [4.329, 2.571, 9.069], [1.594, 0.708, 3.434], [0.722, 3.931, 2.679], [5.07, 0.52, 7.52], [0.652, 5.343, 8.573], [6.689, 2.845, 3.534], [9.279, 5.938, 7.004]], "Si": [[4.146, 0.977, 8.775], [3.011, 1.268, 3.95], [2.534, 7.786, 6.424], [1.701, 3.9, 3.958], [6.436, 7.729, 10.498], [8.857, 0.272, 9.288], [8.448, 0.672, 6.367], [7.348, 4.319, 3.725], [0.184, 2.314, 10.563], [5.714, 1.554, 6.447], [0.01, 8.258, 2.146], [2.271, 0.207, 6.728], [9.954, 3.316, 2.307], [0.493, 0.709, 2.27], [7.871, 6.089, 6.201], [5.158, 6.543, 7.917], [2.567, 6.869, 3.565], [6.151, 0.126, 10.666], [0.108, 2.246, 6.123], [4.161, 3.649, 7.866], [5.581, 6.725, 2.589], [9.449, 8.061, 10.091], [10.634, 6.511, 7.707], [1.161, 3.851, 8.31]], "Ta": [[6.09, 1.102, 3.121], [7.874, 8.792, 4.038]]}}, "structure_relaxed_by_dft": {"cubic_cell_side_angstrom": 10.686, "positions_angstrom": {"O": [[5.788, 1.17, 4.973], [9.911, 3.364, 0.688], [7.27, 0.506, 9.566], [6.379, 5.468, 3.119], [1.301, 7.487, 2.762], [7.863, 7.356, 5.251], [0.979, 1.319, 0.843], [10.297, 7.633, 0.778], [2.636, 0.789, 8.185], [9.769, 1.474, 9.678], [1.138, 7.05, 6.777], [2.168, 5.379, 4.203], [8.895, 4.301, 2.963], [3.948, 6.703, 2.79], [5.818, 6.777, 0.973], [4.613, 0.119, 9.996], [1.261, 3.064, 9.695], [9.369, 1.622, 5.539], [5.022, 3.128, 6.689], [2.416, 9.307, 6.892], [2.587, 3.845, 7.541], [2.805, 7.79, 4.868], [10.207, 7.622, 8.807], [0.797, 3.182, 5.048], [3.057, 2.914, 3.831], [4.702, 5.083, 8.522], [9.296, 9.647, 10.151], [9.086, 10.658, 7.714], [6.522, 6.231, 7.107], [4.249, 0.75, 2.966], [7.677, 4.716, 5.249], [6.18, 1.147, 1.143], [7.994, 10.022, 5.517], [7.3, 1.674, 6.93], [6.206, 8.066, 3.275], [0.035, 2.988, 7.421], [6.349, 9.24, 0.374], [5.543, 7.523, 9.163], [7.972, 7.354, 10.209], [7.327, 10.456, 3.1], [0.17, 9.866, 2.077], [0.854, 0.732, 6.318], [3.22, 0.759, 5.462], [3.896, 7.128, 7.142], [9.349, 8.202, 3.178], [9.97, 1.743, 2.733], [4.305, 2.572, 9.126], [1.649, 0.753, 3.389], [0.821, 3.894, 2.602], [5.058, 0.607, 7.482], [0.563, 5.271, 8.539], [6.779, 2.936, 3.32], [9.273, 6.015, 6.946]], "Si": [[4.133, 1.001, 8.755], [3.07, 1.279, 3.929], [2.564, 7.772, 6.461], [1.739, 3.856, 3.928], [6.419, 7.724, 10.508], [8.84, 0.238, 9.283], [8.414, 0.628, 6.399], [7.428, 4.373, 3.677], [0.138, 2.3, 10.546], [5.754, 1.677, 6.484], [10.677, 8.275, 2.208], [2.315, 0.203, 6.699], [10.009, 3.343, 2.297], [0.5, 0.732, 2.271], [7.837, 6.047, 6.181], [5.17, 6.521, 7.953], [2.546, 6.837, 3.602], [6.116, 0.092, 10.623], [0.11, 2.139, 6.057], [4.154, 3.687, 7.959], [5.56, 6.749, 2.565], [9.438, 8.044, 10.152], [10.616, 6.504, 7.726], [1.137, 3.799, 8.274]], "Ta": [[6.12, 1.186, 3.065], [7.795, 8.805, 4.05]]}}, "run_times": ["a learned potential's quench at 7 K/ps in LAMMPS, 4 melts to a run, 4 runs (401 atoms): 4,450 to 4,543 s each on 4 vCPUs (AMD EPYC).", "a learned potential's quench of 6 small cells in LAMMPS (83 atoms): 242 s on 4 vCPUs (AMD EPYC).", "r²SCAN relaxation, 6 runs (79 to 83 atoms): 45 to 118 s each on 16 vCPUs (AMD EPYC, Intel Xeon).", "r²SCAN single point, 6 runs (79 to 83 atoms): 9 to 10 s each on 16 vCPUs (AMD EPYC).", "HSE06 single point, 6 runs (79 to 83 atoms): 19 to 29 s each on 16 vCPUs (AMD EPYC, Intel Xeon)."]}